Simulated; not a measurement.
{"formula": "RaAgTeF", "space_group": "P4/nmm", "property": "band gap", "method": {"name": "HSE06, without phonons or spin–orbit coupling, but for the values that name the coupling", "program": "dft", "known_error": "In our tests on 80 compounds of Cu or Ag, HSE06 missed the measured gap by 0.35 eV on average, and was usually too narrow."}, "notes": ["The change that spin–orbit coupling makes to the gap is from HSE06 made self-consistent with it.", "The remaining notes are on the crystal's structure and ground state.", "Nearly all the compounds of Ra from which the hull is built are copies of like elements' compounds, so a missing competing phase is likelier than usual."], "values": {"band_gap_eV": 2.21, "gap_type": "direct", "valence_top_at": "Γ", "conduction_bottom_at": "Γ", "least_direct_gap_eV": 2.21, "band_gap_with_spin_orbit_eV": 1.92, "least_direct_gap_with_spin_orbit_eV": 1.92}, "structure": {"origin_choice": 2, "cell": {"a": 4.636, "c": 9.615}, "sites": [["Ag", "2a", 0.75, 0.25, 0], ["Ra", "2c", 0.25, 0.25, 0.3491], ["Te", "2c", 0.25, 0.25, 0.8204], ["F", "2b", 0.75, 0.25, 0.5]], "relaxed_in": "r²SCAN+rVV10", "starting_structure": "a guess, made by putting other elements into another crystal's structure, with its cell estimated from like compounds, by learned potentials and a fit to DFT's volumes"}, "ground_state": {"method": "r²SCAN+rVV10", "program": "dft", "energy_above_hull_meV_per_atom": 0, "band_gap_eV": 1.81, "band_gap_with_spin_orbit_eV": 1.58, "magnetic_order": "none"}, "run_times": {"this_property": ["HSE06 single point with band energies (8 atoms, 75 k-points, bands at 1 k-point): 16 s on 16 vCPUs (AMD EPYC).", "HSE06 single point (8 atoms, 16 k-points): 8 s on 16 vCPUs (AMD EPYC).", "HSE06+SOC single point (8 atoms, 16 k-points): 2.8 min on 32 vCPUs (Intel Xeon).", "Together these used 97 vCPU-minutes."]}}